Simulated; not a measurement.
{"formula": "Cu10Al7", "space_group": "C2/m", "property": "orbital make-up of the electronic states", "method": {"name": "r²SCAN, with Löwdin's projections of the states", "program": "our DFT code", "known_error": "In our tests on 61 crystals, our DFT code and VASP agreed within 0.05 eV on a centre and 1 point on a share nine times in ten, but another choice of orbitals often changes a share by 10 to 60% of itself, and typically moves a centre by 0.1 eV, or by 0.3 for an early metal's d and 0.7 for a metal's p."}, "notes": ["Our DFT code projects the states on free atoms' orbitals, made orthogonal by Löwdin's method, and our own script averages over energy, so counts and shares are approximate.", "A shell's centre is the mean energy of the middle 80% of its filled states, over all its element's atoms, and its marks are the means around their 10% and 90% points. Its count includes its share of the bonds, so a formally empty shell has one too.", "Energies are from the Fermi level, and states are counted down to −12 eV, or −17 for Al 3p. A shell may have gaps between its marks, so its centre is a mean and needn't be a level. Weight in a distant band can pull a mark far out, and the centre too.", "Densities of states are of both spins, and are converged to about 5%, except beside narrow peaks and in dips. Those at the Fermi level are averaged over about 0.1 eV, so beside a steep edge they take in its tail.", "The rest of the states lies in shells that aren't named, such as most elements' outer s, or in no orbital, as between the atoms. Most metals' empty p shells aren't projected on, so their neighbours' counts and shares take in part of that weight."], "structure": {"cell": {"a": 12.944, "b": 11.011, "c": 6.341, "beta": 91.37}, "sites": [["Cu", "4e", 0.25, 0.25, 0], ["Cu", "4h", 0, 0.119, 0.5], ["Cu", "4i", 0.0571, 0, 0.1737], ["Cu", "4i", 0.3521, 0, 0.391], ["Cu", "8j", 0.0919, 0.3808, 0.9295], ["Cu", "8j", 0.1082, 0.1169, 0.8499], ["Cu", "8j", 0.2031, 0.3848, 0.284], ["Al", "4i", 0.166, 0, 0.4982], ["Al", "4i", 0.24, 0, 0.0647], ["Al", "4i", 0.464, 0, 0.7171], ["Al", "8j", 0.0656, 0.2291, 0.1978], ["Al", "8j", 0.1546, 0.2718, 0.6023]], "relaxed_in": "r²SCAN", "starting_structure": "a guess, made by putting other elements into another crystal's structure, and relaxing or resizing it with learned potentials"}, "values": {"filled_shells": {"Cu 3d": {"electrons_per_atom": 9.7, "centre_eV": -3.85, "lower_mark_eV": -5.1, "upper_mark_eV": -2.6}, "Al 3p": {"electrons_per_atom": 2.5, "centre_eV": -3.91, "lower_mark_eV": -8.0, "upper_mark_eV": -0.8}}, "states_at_the_fermi_level_per_eV_per_atom": 0.2, "mean_states_per_eV_per_atom_in_ranges_from_the_fermi_level": {"−1.5 to 0 eV": 0.31, "−0.3 to 0 eV": 0.22, "0 to 0.3 eV": 0.2, "0 to 1.5 eV": 0.2}, "shares_at_the_fermi_level_percent": {"Al 3p": 53, "Cu 3d": 19, "the rest": 28}, "states_at_the_fermi_level_per_eV_per_atom_of_its_element": {"Cu 3d": 0.066, "Al 3p": 0.26}}, "ground_state": {"method": "r²SCAN", "program": "our DFT code", "energy_above_hull_meV_per_atom": 4, "magnetic_order": "none"}, "notes_on_the_results": {"notes": ["Within 1.5 eV of the Fermi level the density of states, per eV and atom and averaged over about 0.1 eV, is highest (0.44) at the lower end of that range. Within 1.5 eV of the Fermi level it is lowest (0.17) at +1.00 eV."]}, "run_times": {"this_property": ["Our DFT code, r²SCAN single point with density of states (34 atoms, 150 k-points, 704-point k-mesh for the density of states): 7.2 min on 16 vCPUs (Intel Xeon)."]}}